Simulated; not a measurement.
{"formula": "Ca2VIr3", "space_group": "P6_3/mmc", "property": "magnetic ground state among collinear orders", "method": {"name": "r²SCAN", "program": "dft", "known_error": "On metals of V to Ni other than oxides and halides in our tests, it told rightly whether a magnet has a net moment or is an antiferromagnet in 82 of 96, made strong magnets' net moments 14% too large on average, and gave moments to 13 of 22 that have no magnetic order. Its competing phases and elements may have used any of our builds. Put on one zero, their energies agreed within 0.13 meV per atom in nine of ten, but about one magnetic run in fifty ended in another state."}, "notes": ["The values leave out spin–orbit coupling."], "caution": "Some of these results are doubtful; see the notes after them.", "structure": {"cell": {"a": 5.537, "c": 7.915}, "sites": [["Ca", "4f", "1/3", "2/3", 0.0687], ["V", "2a", 0, 0, 0], ["Ir", "6h", 0.8303, 0.6606, 0.25]], "relaxed_in": "r²SCAN", "starting_structure": "a guess, made by putting other elements into another crystal's structure, and relaxing or resizing it with learned potentials"}, "values": {"magnetic_order": "none", "kind_of_order_is_decided_in_this_method": true, "net_moment_μB_per_formula_unit": 0.0, "list_of_orders": [{"order": "spins opposed in half of the V–V pairs at 3.96 Å and none at 5.54 Å (0.4 μB on V)", "energy_meV_per_magnetic_atom": -1.4}, {"order": "spins opposed in half of the V–V pairs at 3.96 Å and 2/3 at 5.54 Å (0.3 μB on V)", "energy_meV_per_magnetic_atom": -0.6}, {"order": "no moments", "energy_meV_per_magnetic_atom": 0}]}, "ground_state": {"method": "r²SCAN", "program": "dft", "energy_above_hull_meV_per_atom": 0}, "notes_on_the_results": {"notes": ["By their coarse meshes of k-points, the list's energies can be several meV off.", "No state is clearly lower than this one, of those found from eight collinear starts. The list's distances and energies, per V, are from rougher runs with fewer k-points, on the structure relaxed from parallel spins. With the two compared states relaxed and with the full k-points, the lowest of them lies 0.3 meV per V below this state, which is too little to count."]}}